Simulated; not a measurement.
{"material": "Pnma Tl₂BeF₄(001) on Amm2 BaTiO₃(010)", "family": "junctions of semiconductors and insulators", "design": {"substrate": "BaTiO3 Amm2", "film": "Tl2BeF4", "fit": 1}, "method": "One abrupt interface between two stoichiometric slabs in vacuum, at 0 K, with the film strained to the substrate. Indices are on the axes of each space group's standard setting. Each crystal was relaxed beforehand in r²SCAN+rVV10 in VASP. The learned potential PET-MAD ranked its faces and endings, and with D3 chose the arrangement, and but for magnetic metals and some other magnets set the film's thinning and inner displacements and each slab's far face, which DFT holds as they are. r²SCAN+rVV10 in our DFT code (PAW, 480 eV, dipole correction) relaxed up to 6 Å on each side of the interface, and the same atoms of each slab alone, for up to three pairs of endings. The values are those of the pair with the highest work of separation less the cost of its two cuts, which is the potential's less what the bare slabs gain in DFT. Band edges are those of the unstrained bulk crystals in HSE06, plus any spin–orbit shift from r²SCAN in VASP, lined up by the atoms' potentials in each slab's middle, and followed to the interface along any field there.", "check_against_measurements": {"summary": "The valence offsets were compared with published measurements on 103 pairs, whatever face was measured, and the conduction offsets on 40, many of them derived from measured gaps. They were 0.91 and 0.93 eV off (root mean square). Half of the valence offsets were within 0.38 eV, but 19 missed by over 1 eV, and the worst by 3.9 eV. Sorted afterwards, those with a face that is said to be made neutral by a partly filled plane, or with a warning of a field, did no better than predicting no change, and those with a gap of over 6 eV were about 1.2 eV off. The work and the dipole are unchecked. About a fifth of the library was added after this comparison: most of its magnets, ordered alloys and semimetals, every crystal of over 24 atoms, and those with Pr, Nd or a noble gas.", "properties": {"valence offset": {"bar": "missed, with a mean error in a change of 0.92 eV, against a bar of 0.35 and 1.76 for predicting no change", "least_change_taken_as_resolved": "0.95 eV"}, "conduction offset": {"bar": "missed, with a mean error in a change of 0.70 eV, against a bar of 0.35 and 1.42 for predicting no change", "least_change_taken_as_resolved": "0.95 eV"}}}, "warnings": ["Only those faces of Tl₂BeF₄ that have small cells were tried, so it may have one of lower energy.", "Nothing tests how far the two crystals would react in time, or whether this interface could be grown. Other faces, endings or oxygen contents can give very different values."], "caution": "Some of these results are doubtful; see the notes after them.", "substrate": {"formula": "BaTiO3", "space_group": "Amm2", "lattice_lengths_A": [3.972, 5.668, 5.683], "face": "(010)", "cells_in_the_ending": 1, "outer_planes_before_relaxing": "O, BaTiO at 1.4 Å, O₂ at 2.8 Å (the cut goes through a plane of O₂, and leaves it partly filled, with O)", "on_the_relaxed_bare_face": "each element's outermost atom lies at a depth of 0.0 Å for O, 1.1 Å for Ba and 1.2 Å for Ti", "hse06_gap_eV": 3.52, "r2scan_rvv10_gap_without_spin_orbit_coupling_eV": 2.44, "spin_orbit_coupling_included": true, "bare_ionisation_energy_eV": 6.99, "bare_electron_affinity_eV": 3.47}, "film": {"formula": "Tl2BeF4", "space_group": "Pnma", "lattice_lengths_A": [7.598, 5.732, 10.187], "face": "(001)", "cells_in_the_ending": 1, "outer_planes_before_relaxing": "Tl, F₂ at 0.4 Å, TlBeF₂ at 1.1 Å, TlBeF₂ at 2.8 Å", "on_the_relaxed_bare_face": "each element's outermost atom lies at a depth of 0.0 Å for Tl, 0.6 Å for F and 1.2 Å for Be", "note": "The lattice lengths are the unstrained crystal's, and the bare levels the strained film's.", "hse06_gap_eV": 5.07, "r2scan_rvv10_gap_without_spin_orbit_coupling_eV": 4.61, "spin_orbit_coupling_included": true, "bare_ionisation_energy_eV": 7.08, "bare_electron_affinity_eV": 2.02}, "fit": "1 cell of Tl₂BeF₄(001) on 2 of BaTiO₃(010), with [010] along [001], in 45.1 Å² and 126 atoms; the film is strained by +4.5% and −0.8% in the plane and −2.0% along its normal", "values": {"valence_offset_eV": -0.47, "conduction_offset_eV": 1.08, "work_of_separation_J_per_m2": 0.75, "shortest_distance_across_A": 2.17, "interface_dipole_eV": -0.37, "alignment": "straddling (type I), with the lower conduction edge in BaTiO₃ and the higher valence edge in BaTiO₃"}, "standard_errors": {}, "definitions": {"valence_offset_eV": "The film's valence edge less the substrate's.", "conduction_offset_eV": "The film's conduction edge less the substrate's.", "work_of_separation_J_per_m2": "The energy to part the interface into two relaxed slabs, with the film still strained.", "shortest_distance_across_A": "The shortest distance between an atom of the substrate and one of the film.", "interface_dipole_eV": "How far joining raises the film's levels against the substrate's, from where a common vacuum level puts them."}, "search": ["the learned potential PET-MAD, with D3's dispersion, relaxed 32 placings, and has a work of separation of 0.78 J/m² for this one", "BaTiO₃ ends, before relaxing and in one cell of its face, in O, BaTiO at 1.4 Å, O₂ at 2.8 Å (the cut goes through a plane of O₂, and leaves it partly filled, with O)", "Tl₂BeF₄ ends, before relaxing and in one cell of its face, in Tl, F₂ at 0.4 Å, TlBeF₂ at 1.1 Å, TlBeF₂ at 2.8 Å"], "other_endings": [], "bonding": "shortest distance across 2.17 Å (F–Ti, the film's atom first); contacts within 1.17 times their covalent radii and 0.7 Å of both atoms' shortest: F–Ti 2.2 per nm² at 2.17 Å, F–Ba 6.6 per nm² at 2.74–2.84 Å", "structure": {"cell_A": [[0.0, 5.683, 0.0], [-7.943, 0.0, 0.0], [0.0, 0.0, 53.76]], "symbols": "O Ba Ti O O O Ba Ti O O O Ba Ti O O O Ba Ti O O O Ba Ti O O O Ba Ti O O O Ba Ti O O O Ba Ti O O O Ba Ti O O O Ba Ti O O O Ba Ti O O O Ba Ti O O O Ba Ti O O O Ba Ti O O Tl F F Tl F Be F F Be F Tl F F Tl Tl F F Tl F Be F F Be F Tl F F Tl Tl F F Tl F Be F F Be F Tl F F Tl Tl F F Tl F Be F F Be F Tl F F Tl", "substrate_atoms": 70, "positions_from_the_learned_potential_A": [[-1.99, 1.42, 6.93], [-3.97, 0.01, 7.99], [-1.98, 2.63, 8.17], [-3.98, 3.01, 8.08], [-1.99, 1.51, 9.59], [-1.99, 4.43, 9.47], [-3.97, 2.85, 10.97], [-1.98, 5.6, 10.92], [-3.97, 0.06, 10.92], [-1.99, 4.35, 12.33], [-1.99, 1.51, 12.38], [-3.97, 0.01, 13.77], [-1.99, 2.78, 13.77], [-3.97, 2.92, 13.77], [-1.99, 1.51, 15.17], [-1.99, 4.35, 15.21], [-3.97, 2.85, 16.61], [-1.99, 5.62, 16.61], [-3.97, 0.08, 16.61], [-1.99, 4.35, 18.0], [-1.99, 1.51, 18.05], [-3.97, 0.01, 19.44], [-1.99, 2.78, 19.44], [-3.97, 2.92, 19.44], [-1.98, 1.52, 20.81], [-1.98, 4.34, 20.91], [-4.0, 2.86, 22.25], [-2.04, 5.6, 22.3], [-3.93, 0.08, 22.29], [-1.97, 4.42, 23.76], [-1.98, 1.5, 23.62], [-4.01, 5.67, 25.24], [-1.99, 2.66, 24.97], [-3.92, 3.0, 25.1], [-1.96, 1.52, 26.35], [-5.96, 1.42, 6.93], [-7.94, 0.01, 7.99], [-5.95, 2.63, 8.17], [-0.0, 3.01, 8.08], [-5.96, 1.51, 9.59], [-5.96, 4.43, 9.47], [-7.94, 2.85, 10.97], [-5.95, 5.6, 10.92], [-0.0, 0.06, 10.92], [-5.96, 4.35, 12.33], [-5.96, 1.51, 12.38], [0.0, 0.01, 13.77], [-5.96, 2.78, 13.77], [0.0, 2.92, 13.77], [-5.96, 1.51, 15.17], [-5.96, 4.35, 15.21], [0.0, 2.85, 16.61], [-5.96, 5.62, 16.61], [0.0, 0.08, 16.61], [-5.96, 4.35, 18.0], [-5.96, 1.51, 18.05], [0.0, 0.01, 19.44], [-5.96, 2.78, 19.44], [0.0, 2.92, 19.44], [-5.95, 1.53, 20.82], [-5.95, 4.36, 20.91], [-7.93, 2.86, 22.25], [-6.02, 5.63, 22.31], [-7.91, 0.08, 22.3], [-5.95, 4.43, 23.72], [-5.95, 1.53, 23.68], [-7.9, 0.01, 25.24], [-5.95, 2.73, 25.11], [-0.03, 3.0, 25.09], [-5.94, 1.54, 26.37], [-0.01, 0.84, 46.83], [-2.09, 4.96, 46.26], [-2.11, 2.38, 46.26], [-4.73, 3.66, 45.92], [-7.9, 3.65, 45.79], [-1.5, 3.66, 45.65], [-5.39, 0.83, 45.81], [-1.94, 3.67, 44.14], [-5.75, 0.82, 44.3], [-7.3, 0.82, 44.14], [-2.43, 0.83, 43.96], [-5.11, 5.24, 43.64], [-5.12, 2.09, 43.64], [-7.45, 3.67, 43.07], [-3.54, 3.67, 41.76], [-1.15, 5.24, 41.37], [-1.14, 2.09, 41.37], [-6.33, 0.82, 40.8], [-3.28, 0.78, 40.82], [-1.74, 0.82, 40.7], [-6.01, 3.64, 40.56], [-1.28, 0.85, 39.2], [-5.56, 3.67, 39.06], [-4.01, 3.71, 38.94], [-0.97, 3.67, 38.96], [-6.15, 4.94, 38.39], [-6.15, 2.41, 38.39], [-3.75, 0.83, 38.0], [-7.73, 0.83, 36.77], [-2.18, 4.93, 36.38], [-2.18, 2.41, 36.38], [-4.94, 3.67, 35.81], [-0.04, 3.71, 35.83], [-1.58, 3.67, 35.71], [-5.25, 0.85, 35.57], [-2.04, 3.65, 34.22], [-5.71, 0.82, 34.07], [-7.26, 0.78, 33.96], [-2.36, 0.82, 33.97], [-5.13, 5.24, 33.39], [-5.11, 2.09, 33.4], [-7.6, 3.64, 33.0], [-3.57, 3.69, 31.54], [-1.24, 5.25, 31.64], [-1.19, 2.06, 31.38], [-6.45, 0.83, 31.02], [-3.36, 0.8, 31.01], [-1.81, 0.75, 30.8], [-6.53, 0.13, 28.6], [-1.44, 0.6, 29.33], [-5.58, 4.7, 28.17], [-4.12, 5.09, 27.93], [-0.03, 2.41, 28.1], [-6.04, 4.26, 26.65], [-5.7, 3.57, 29.21], [-3.62, 1.94, 28.29]], "relaxed_positions_A": [[-1.99, 1.42, 6.93], [-3.97, 0.01, 7.99], [-1.98, 2.63, 8.17], [-3.98, 3.01, 8.08], [-1.99, 1.51, 9.59], [-1.99, 4.43, 9.47], [-3.97, 2.85, 10.97], [-1.98, 5.6, 10.92], [-3.97, 0.06, 10.92], [-1.99, 4.35, 12.33], [-1.99, 1.51, 12.38], [-3.97, 0.01, 13.77], [-1.99, 2.78, 13.77], [-3.97, 2.92, 13.77], [-1.99, 1.51, 15.17], [-1.99, 4.35, 15.21], [-3.97, 2.85, 16.61], [-1.99, 5.62, 16.61], [-3.97, 0.08, 16.61], [-1.99, 4.35, 18.0], [-1.99, 1.51, 18.05], [-3.97, 0.01, 19.44], [-1.99, 2.78, 19.44], [-3.97, 2.92, 19.44], [-1.98, 1.51, 20.82], [-1.98, 4.34, 20.92], [-4.0, 2.86, 22.26], [-2.04, 5.61, 22.29], [-3.94, 0.08, 22.29], [-1.98, 4.42, 23.77], [-1.97, 1.5, 23.62], [-4.01, 5.68, 25.23], [-1.98, 2.67, 24.97], [-3.93, 2.99, 25.09], [-1.96, 1.51, 26.35], [-5.96, 1.42, 6.93], [-7.94, 0.01, 7.99], [-5.95, 2.63, 8.17], [-0.0, 3.01, 8.08], [-5.96, 1.51, 9.59], [-5.96, 4.43, 9.47], [-7.94, 2.85, 10.97], [-5.95, 5.6, 10.92], [-0.0, 0.06, 10.92], [-5.96, 4.35, 12.33], [-5.96, 1.51, 12.38], [0.0, 0.01, 13.77], [-5.96, 2.78, 13.77], [0.0, 2.92, 13.77], [-5.96, 1.51, 15.17], [-5.96, 4.35, 15.21], [0.0, 2.85, 16.61], [-5.96, 5.62, 16.61], [0.0, 0.08, 16.61], [-5.96, 4.35, 18.0], [-5.96, 1.51, 18.05], [0.0, 0.01, 19.44], [-5.96, 2.78, 19.44], [0.0, 2.92, 19.44], [-5.95, 1.53, 20.83], [-5.95, 4.36, 20.9], [-7.93, 2.86, 22.26], [-6.01, 5.63, 22.3], [-7.92, 0.08, 22.3], [-5.94, 4.43, 23.72], [-5.95, 1.53, 23.69], [-7.9, 0.01, 25.22], [-5.94, 2.73, 25.11], [-0.04, 3.0, 25.1], [-5.96, 1.54, 26.38], [-0.02, 0.84, 46.77], [-2.1, 4.96, 46.19], [-2.12, 2.38, 46.19], [-4.73, 3.66, 45.85], [-7.91, 3.65, 45.73], [-1.51, 3.66, 45.59], [-5.4, 0.82, 45.74], [-1.95, 3.67, 44.07], [-5.75, 0.82, 44.24], [-7.3, 0.82, 44.07], [-2.44, 0.83, 43.9], [-5.12, 5.24, 43.58], [-5.13, 2.09, 43.57], [-7.46, 3.67, 43.01], [-3.55, 3.67, 41.7], [-1.16, 5.24, 41.3], [-1.15, 2.08, 41.31], [-6.34, 0.82, 40.73], [-3.29, 0.78, 40.75], [-1.75, 0.82, 40.63], [-6.02, 3.64, 40.49], [-1.29, 0.85, 39.14], [-5.57, 3.67, 39.0], [-4.02, 3.71, 38.87], [-0.98, 3.67, 38.89], [-6.16, 4.94, 38.33], [-6.16, 2.41, 38.32], [-3.76, 0.83, 37.94], [-7.73, 0.83, 36.71], [-2.18, 4.93, 36.32], [-2.19, 2.41, 36.32], [-4.95, 3.67, 35.74], [-0.05, 3.71, 35.76], [-1.59, 3.67, 35.65], [-5.26, 0.84, 35.5], [-2.05, 3.64, 34.15], [-5.72, 0.82, 34.01], [-7.26, 0.78, 33.9], [-2.37, 0.82, 33.91], [-5.14, 5.24, 33.33], [-5.12, 2.09, 33.34], [-7.61, 3.65, 32.97], [-3.56, 3.69, 31.54], [-1.26, 5.24, 31.64], [-1.21, 2.06, 31.39], [-6.43, 0.84, 30.98], [-3.37, 0.8, 31.01], [-1.82, 0.75, 30.8], [-6.57, 0.12, 28.58], [-1.45, 0.6, 29.33], [-5.59, 4.71, 28.16], [-4.13, 5.14, 27.93], [-0.01, 2.42, 28.09], [-6.03, 4.27, 26.63], [-5.69, 3.59, 29.21], [-3.6, 1.95, 28.29]], "largest_force_eV_per_A": 0.068}, "notes_on_the_results": {"warnings": ["BaTiO₃'s bare levels, and so the dipole, are those of its partly filled plane, and may be far from a real surface's. So may the line-up, where the crystals hardly bond.", "The joined cell has rearranged, moving an atom of F in Tl₂BeF₄ by 2.9 Å, and another search could end elsewhere."]}, "run_times": ["structure search with the learned potential PET-MAD and D3 (126 atoms): 590 s on 16 vCPUs (AMD EPYC).", "r²SCAN+rVV10 potentials and edges of a bulk crystal in our DFT code, 2 runs (5 to 28 atoms): 10 to 17 s each on 16 vCPUs (AMD EPYC, Intel Xeon).", "HSE06 band edges of a bulk crystal in our DFT code (5 atoms): 19 s on 16 vCPUs (Intel Xeon).", "HSE06 band edges of a bulk crystal in our DFT code (28 atoms): 10 s on 60 vCPUs (AMD EPYC).", "r²SCAN+rVV10 relaxation of a slab in our DFT code, 3 runs (56 to 126 atoms): 110 to 159 s each on 16 vCPUs (AMD EPYC, Intel Xeon).", "r²SCAN+rVV10 single point of a slab in our DFT code, 3 runs (56 to 126 atoms): 25 to 307 s each on 16 vCPUs (AMD EPYC, Intel Xeon)."]}